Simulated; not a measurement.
{"property": "local vibrational modes of a defect", "host": "β-Si₃N₄", "formula": "Si3N4", "defect": "a vacancy of Si paired with an interstitial H", "symbol": "v_Si–H_i", "charge": "-3", "space_group_of_the_host": "P6_3/m", "series": ["Local modes of an interstitial H paired with another defect, in β-Si₃N₄", "Local modes of v_Si–H_i in β-Si₃N₄, by charge", "Local modes of v_Si–H_i(-3) across hosts"], "method": "Every value is calculated by DFT, and not measured, in the plane-wave PAW program VASP 6.6.1, and is in the meta-GGA r²SCAN unless it's under another method's name. The cell has 84 sites, on the lattice of r²SCAN in our DFT code, with one mean-value k-point, a cutoff of 500 eV and the PAW files H_GW, N_GW_new and Si. Its charge has a uniform background, and its forces no correction for that. Each run began with a rough one in PBEsol, from neutral atoms, whose mismatch in charge can set off a BRMIX warning there. The form and spin that it starts from were the lowest at this charge in HSE06, in a search of many sites, shapes and spins in our DFT code, on an earlier build, in which this charge is stable for some Fermi levels. That leaves out states whose carrier spreads into the host's bands. Such a search misses a lower form in about 4% of cases. r²SCAN relaxed that start, and moved the light atom (H#1) by ±0.02 Å along three axes. The other force constants began as the perfect supercell's in r²SCAN, with guessed springs for new bonds. Those that a local mode needs were then calculated, by further moves along it, until at least 95% of it lay along calculated moves. That analysis is by our own code. To compare methods, the screened hybrid HSE06 and the GGAs PBEsol and RPBE were each set to relax the defect in that cell, and to move it there along the highest of those modes, up to three (only the highest of a degenerate set), allowing for a small change in their shape. All keep that one lattice. Each method's own would change its values. A stretch's anharmonic levels solve Schrödinger's equation on r²SCAN's curve along that mode alone. That leaves out its coupling to bends, rotation and the neighbours' own motion, which matters most for H between two atoms or in a strong hydrogen bond. There is no dispersion term, spin–orbit coupling, temperature or zero-point expansion of the lattice.", "lab_check": "For modes of H, r²SCAN passed a check against 43 measured lines, mostly stretches, in Si, Ge, III–V and II–VI compounds and oxides. Taking the anharmonic fundamental where one is given, it was 3.3% off on average and 12% at worst, and its changes between defects in one host were 15% off, with the right sign in all 61 that were over 3%. Ten of those stretches have only a harmonic value, which was 5% too high on average. With the same anharmonic shifts, HSE06 was about 4% off (mostly too high), PBEsol 6% (mostly too low) and RPBE 3%. Over both H and heavier atoms, 45 isotope shifts were 4.6% off. Most of the measured lines were read in abstracts, reviews and tables, and no mode in a gap of the host's bands was among them.", "known_error": "In 95 defects in oxides, nitrides and other crystals with wide gaps, a cell of about twice this size changed local modes by 0.5% on average and 2.6% at most, but for one that relaxed otherwise. A 2×2×2 k-mesh changed those of about 120 defects by 0.2% on average and 3% at most. Harder PAW files at 950 eV changed 115 defects' modes by 0.5% on average and 7% at most. Moving every atom changed three defects' by at most 0.2%. A mode near a band's edge can count as local in one cell and not in another, and one can be missed if it's weakly localised, above all in a gap, or if it lies mostly on a displaced neighbour. Under 1,000 cm⁻¹ HSE06's values, which come from its forces, are now and then rough. ", "definitions": "A local mode here lies outside the perfect crystal's phonon bands (over 1% above their top, or in a gap and 2.5% clear of them), and has at least 30% of its kinetic energy on the light atoms and their neighbours. The defect's other atoms may have modes of their own, which are given apart, and only where they were calculated and lie over 2% above the bands. The point group is that of the atoms within about 3 Å of the defect, to 0.05 Å. Modes that it makes degenerate are given as one, at their mean, since the cell's shape and its k-points can split them, and can lower the point group too. Wavenumbers are harmonic unless they're called anharmonic, and are for each element's commonest isotope. Whether a mode shows in infrared absorption or Raman scattering isn't calculated. A light atom's force constants and own wavenumbers are with every other atom held, along its three principal axes, and aren't lines of a spectrum. Its quartiles are those of the wavenumbers among which its kinetic energy along that axis is shared once all atoms move. Inside the host's bands these are rough, since they rest mostly on the perfect crystal's force constants, and are no sharp lines. A small v is a vacancy.", "structure_in_r²SCAN": {"shape": "One H lies between the sites, with 1 N at 1.03 Å. A 4-fold site of Si is empty, 0.81 Å from the H.", "point_group": "Cs", "atoms_Å": {"H#1": "0.000 0.000 0.000", "N#2": "-0.954 -0.384 -0.002", "N#3": "0.478 2.142 0.010"}, "largest_force_left_eV/Å": 0.006}, "electrons_in_r²SCAN": {"net_spin_μB": 0, "least_gap_within_one_spin_at_the_k_point_eV": 4.61, "energies_of_other_net_spins_above_it_unrelaxed_eV": {"2 μB": 4.85}}, "top_of_the_host's_phonon_bands_in_r²SCAN": "1121 cm⁻¹, from the force constants of a perfect cell of 168 sites. Those lack the long-range field of the longest longitudinal optical waves, which may lie higher, or in a gap. Without that field a gap among the optical bands can also close, and a mode in it then isn't listed.", "local_modes": [{"r²SCAN_wavenumber_cm⁻¹": 3265, "degeneracy": 1, "lies": "191% above the host's phonon bands", "motion": "It mainly stretches N#2–H#1.", "shares_of_its_kinetic_energy": {"H#1": 0.93, "N#2": 0.07}, "moves_for_a_longest_of_1": {"H#1": "0.93 0.37 0.00", "N#2": "-0.07 -0.03 0.00"}, "changes_of_bonds_with_those_moves": {"H#1–N#2": 1.07}, "direction_of_H#1's_move": "90° from the c axis", "isotopes_in_r²SCAN": [{"change": "D in place of H at H#1", "wavenumber_cm⁻¹": 2388, "shift_cm⁻¹": -877.5, "ratio_of_H's_to_D's": 1.368}, {"change": "¹⁵N in place of ¹⁴N at N#2", "wavenumber_cm⁻¹": 3258, "shift_cm⁻¹": -7.1}], "anharmonic_in_r²SCAN": {"fundamental_cm⁻¹": 3075, "change_from_the_harmonic_%": -5.8, "first_overtone_cm⁻¹": 5947, "fundamental_with_D_cm⁻¹": 2287, "ratio_of_H's_to_D's": 1.344, "change_in_N#2–H#1_in_Å_and_energy_in_eV": ["-0.267 2.583", "-0.133 0.450", "0.000 0.000", "0.133 0.243", "0.267 0.728", "0.400 1.234", "0.533 1.660"]}, "by_method_cm⁻¹": {"r²SCAN": 3265, "HSE06": 3307, "PBEsol": 3084, "RPBE": 3201}, "methods'_range_as_%_of_their_mean": 6.9}, {"r²SCAN_wavenumber_cm⁻¹": 1209, "degeneracy": 1, "lies": "8% above the host's phonon bands", "motion": "H#1 moves across its bond to N#2: a bend, or wag.", "shares_of_its_kinetic_energy": {"H#1": 0.54, "N#2": 0.34}, "moves_for_a_longest_of_1": {"H#1": "0.37 -0.93 0.01", "N#2": "-0.08 0.20 0.00"}, "direction_of_H#1's_move": "90° from the c axis", "isotopes_in_r²SCAN": [{"change": "D in place of H at H#1", "no_value": "It then mixes with other modes, or no longer counts as local."}, {"change": "¹⁵N in place of ¹⁴N at N#2", "wavenumber_cm⁻¹": 1195, "shift_cm⁻¹": -13.1}], "by_method_cm⁻¹": {"r²SCAN": 1209, "HSE06": 1207, "PBEsol": 1154, "RPBE": 1174}, "methods'_range_as_%_of_their_mean": 4.6}], "modes_above_the_bands_on_the_defect's_other_atoms": [{"r²SCAN_wavenumber_cm⁻¹": 1284, "atom_with_the_largest_share": "N (38%), 2.2 Å from the nearest light atom, with Si at 1.62 Å and Si at 1.62 Å"}], "light_atoms_in_r²SCAN": [{"atom": "H#1", "neighbours_Å": {"N#2": 1.028}, "nearest_N_O_or_F_that_it_faces": "N#3, at 2.20 Å from it and 2.90 Å from N#2, with an angle of 125° at the H", "principal_axes": [{"axis": "-0.93 -0.38 0.00", "force_constant_eV/Å²": 37.0, "own_wavenumber_cm⁻¹": 3160, "quartiles_cm⁻¹": [3270, 3270, 3270]}, {"axis": "-0.38 0.93 0.00", "force_constant_eV/Å²": 4.48, "own_wavenumber_cm⁻¹": 1100, "quartiles_cm⁻¹": [990, 1210, 1210]}, {"axis": "0.00 0.00 1.00", "force_constant_eV/Å²": 1.5, "own_wavenumber_cm⁻¹": 637, "quartiles_cm⁻¹": [580, 620, 700]}], "harmonic_zero_point_energy_saved_by_D_meV": 86}], "bonds_by_method_Å": {"H#1–N#2": {"r²SCAN": 1.028, "HSE06": 1.027, "PBEsol": 1.046, "RPBE": 1.033}, "H#1···N#3": {"r²SCAN": 2.195, "HSE06": 2.201, "PBEsol": 2.141, "RPBE": 2.145}}, "host_crystal": {"primitive_cell_Å": ["0.0000 0.0000 -2.9061", "3.8027 -6.5865 0.0000", "-7.6055 0.0000 0.0000"], "supercell_matrices": {"84 sites": [[2, 1, 0], [2, -1, -1], [-2, 0, -1]]}}, "run_times": ["r²SCAN relaxation, force constants and local modes, in VASP, in the small cell (84 atoms): 1,499 s on 16 vCPUs (Intel Xeon).", "HSE06 relaxation and displacements, in VASP, in the small cell (84 atoms): 808 s on 16 vCPUs (AMD EPYC).", "PBEsol relaxation and displacements, in VASP, in the small cell (84 atoms): 253 s on 16 vCPUs (AMD EPYC).", "RPBE relaxation and displacements, in VASP, in the small cell (84 atoms): 170 s on 16 vCPUs (AMD EPYC).", "r²SCAN single point at another spin, in VASP, in the small cell (84 atoms): 169 s on 16 vCPUs (AMD EPYC)."]}